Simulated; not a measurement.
{"formula": "Hf3NiPd2Ga3", "space_group": "P-6", "property": "orbital make-up of the electronic states", "method": {"name": "r²SCAN, with Löwdin's projections of the states", "program": "our DFT code", "known_error": "In our tests on 61 crystals, our DFT code and VASP agreed within 0.05 eV on a centre and 1 point on a share nine times in ten, but another choice of orbitals often changes a share by 10 to 60% of itself, and typically moves a centre by 0.1 eV, or by 0.3 for an early metal's d and 0.7 for a metal's p."}, "notes": ["Our DFT code projects the states on free atoms' orbitals, made orthogonal by Löwdin's method, and our own script averages over energy, so counts and shares are approximate.", "A shell's centre is the mean energy of the middle 80% of its filled states, over all its element's atoms, and its marks are the means around their 10% and 90% points. Its count includes its share of the bonds, so a formally empty shell has one too.", "Energies are from the Fermi level, and states are counted down to −12 eV, or −17 for Hf 5d, Ga 4s and Ga 4p. A shell may have gaps between its marks, so its centre is a mean and needn't be a level. Weight in a distant band can pull a mark far out, and the centre too.", "Densities of states are of both spins, and are converged to about 5%, except beside narrow peaks and in dips. Those at the Fermi level are averaged over about 0.1 eV, so beside a steep edge they take in its tail.", "The rest of the states lies in shells that aren't named, such as most elements' outer s, or in no orbital, as between the atoms. Most metals' empty p shells aren't projected on, so their neighbours' counts and shares take in part of that weight.", "These states are calculated without spin–orbit coupling, which would split Hf 5d."], "values": {"filled_shells": {"Hf 5d": {"electrons_per_atom": 3.0, "centre_eV": -2.64, "lower_mark_eV": -6.2, "upper_mark_eV": -0.5}, "Ni 3d": {"electrons_per_atom": 8.7, "centre_eV": -2.55, "lower_mark_eV": -3.4, "upper_mark_eV": -1.5}, "Pd 4d": {"electrons_per_atom": 9.1, "centre_eV": -4.14, "lower_mark_eV": -5.4, "upper_mark_eV": -2.6}, "Ga 4s": {"electrons_per_atom": 1.1, "centre_eV": -7.13, "lower_mark_eV": -9.1, "upper_mark_eV": -2.6}, "Ga 4p": {"electrons_per_atom": 2.5, "centre_eV": -3.09, "lower_mark_eV": -6.5, "upper_mark_eV": -0.6}}, "states_at_the_fermi_level_per_eV_per_atom": 0.2, "mean_states_per_eV_per_atom_in_ranges_from_the_fermi_level": {"−1.5 to 0 eV": 0.55, "−0.3 to 0 eV": 0.4, "0 to 0.3 eV": 0.22, "0 to 1.5 eV": 0.51}, "shares_at_the_fermi_level_percent": {"Hf 5d": 53, "Ga 4p": 18, "Ni 3d": 9, "Pd 4d": 9, "Ga 4s": 1, "the rest": 10}, "states_at_the_fermi_level_per_eV_per_atom_of_its_element": {"Hf 5d": 0.32, "Ni 3d": 0.16, "Pd 4d": 0.078, "Ga 4s": 0.008, "Ga 4p": 0.11}}, "structure": {"cell": {"a": 7.061, "c": 6.842}, "sites": [["Hf", "3j", 0.303, 0.0553, 0], ["Hf", "3k", 0.3357, 0.0681, 0.5], ["Ni", "2g", 0, 0, 0.2817], ["Pd", "1c", "1/3", "2/3", 0], ["Pd", "1d", "1/3", "2/3", 0.5], ["Pd", "2i", "2/3", "1/3", 0.2269], ["Ga", "6l", 0.063, 0.6704, 0.2506]], "relaxed_in": "r²SCAN", "starting_structure": "a guess, made by putting other elements into another crystal's structure, and relaxing or resizing it with learned potentials"}, "ground_state": {"method": "r²SCAN", "program": "our DFT code", "energy_above_hull_meV_per_atom": 3, "magnetic_order": "none"}, "notes_on_the_results": {"notes": ["Within 1.5 eV of the Fermi level the density of states, per eV and atom and averaged over about 0.1 eV, is highest (0.89) at +1.45 eV. Within 1.5 eV of the Fermi level it is lowest (0.17) at +0.05 eV."]}, "run_times": {"this_property": ["Our DFT code, r²SCAN single point with density of states (18 atoms, 180 k-points, 1,210-point k-mesh for the density of states): 58 s on 16 vCPUs (AMD EPYC)."]}}